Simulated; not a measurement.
{"property": "how strain changes a point defect's energies", "host": "wurtzite GaN", "formula": "GaN", "defect": "Mg on a site of Ga paired with an interstitial F", "symbol": "Mg_Ga–F_i", "method": "Plane-wave PAW DFT, in a supercell of 300 sites with one k-point at Γ, Gaussian smearing of 0.01 eV and no symmetry, at 0 K and without vibrations, dispersion or spin–orbit coupling. Each charge starts from its own lowest site, structure and spin, which a search of many sites, rebonded shapes and random moves had found in r²SCAN and HSE06, without strain and with an older build. HSE06 relaxed the atoms to 0.005 eV/Å without strain, and to 0.01 at each strain of the series. DD-r²SCAN and r²SCAN each moved the atoms again, without strain. Each method has its own lattice and elastic constants, and its cutoff's middle is 510 eV in HSE06, 570 eV in DD-r²SCAN and 570 eV in r²SCAN. DD-r²SCAN is a dielectric-dependent global hybrid on r²SCAN, whose 18.4% of exact exchange is the inverse of r²SCAN's optical permittivity. G₀W₀ gives only the slope of the host's gap, on r²SCAN's orbitals and lattice and among 6×6×2 k-points, and warned that its gap or screening isn't converged. Each relaxed cell was searched for lower electronic states, with an open shell's net spin held. A strained one starts from the unstrained structure and magnetic order, so another form may come lower under strain. Dipoles come from the stress less the perfect supercell's, averaged over the defect's own symmetry. Charged formation energies have Kumagai and Oba's correction, with r²SCAN's static permittivity and its slope in the strain. Their dipoles take the band edge's own slope, in place of the program's estimated offset.", "known_error": "Against measurements, and as a share of their mean size, HSE06 missed the volumes of 12 dopants in Si, Ge, GaAs and diamond by 20% on average, the pressure shifts of 16 levels in Si, Ge, GaAs and InP by 19%, and the traceless dipoles of 6 defects in Si and diamond by 26%, with every clear sign right. Most of those levels' shifts are largely the band's own. No other host was checked, and so no oxide or nitride.", "definitions": "Strain and stress are positive in tension. The conventional cell's a lies along x and its b in the plane of x and y, and tensors are listed as xx, yy, zz, yz, xz and xy. The elastic dipole is minus the formation energy's slope in the strain, with the atoms' chemical potentials fixed. The relaxation volume is that energy's slope in the pressure, where 1 Å³ is 6.24 meV/GPa. It's the crystal's change of volume at a fixed number of sites. An atom's listed neighbours are only its nearest, and may leave out bonds that are over about a tenth longer. A charged defect's values depend on where its electrons go, and have the Fermi level tied to the valence band's top unless they name the conduction band. Where a strain splits either edge, dipoles and slopes take its mean, while the series takes the highest valence state and the lowest conduction one. Under biaxial strain the crystal is a film on the named plane with a free face, and under uniaxial stress a bar along the named direction with free sides, both by linear elasticity. Slopes are for the printed orientation under each equivalent plane or direction. The series takes at each sign the one that lowers the energy most, as if the defect could turn. Each charge is oriented and turned by itself, so the difference of two charges' printed slopes needn't be a level's. The values hold only for the printed form and its copies under the host's symmetry. Any form on an unlike site or along an unlike bond (basal instead of along c, or the reverse) wasn't strained, though it can lie close in energy and have slopes of the other sign.", "notes": [], "host_crystal": {"space_group": "P6_3mc", "a_b_c_Å": {"HSE06": [3.185, 3.185, 5.178], "DD-r²SCAN": [3.171, 3.171, 5.157], "r²SCAN": [3.184, 3.184, 5.184]}, "volume_per_atom_Å3": {"HSE06": 11.37, "DD-r²SCAN": 11.23, "r²SCAN": 11.38}, "bulk_modulus_GPa": {"HSE06": 199, "DD-r²SCAN": 209, "r²SCAN": 196}, "elastic_constants_in_HSE06_GPa": {"C11": 368, "C12": 134, "C13": 96, "C33": 402, "C44": 101, "C66": 117}, "band_gap_eV": {"HSE06": 3.22, "DD-r²SCAN": 3.81, "r²SCAN": 2.37}, "gap_under_pressure_meV_per_GPa": {"HSE06": 38.6, "DD-r²SCAN": 37.6, "r²SCAN": 35.7, "G₀W₀": 46.2}, "dipole_to_add_per_unit_charge_for_the_conduction_band_in_HSE06_eV": [5.9, 5.9, 11.2, 0.0, 0.0, 0.0]}, "states": [{"charge": 0, "net_spin_μB": 0, "structure_in_HSE06": {"point_group_within_0.1_Å": "m", "in_words": "One Mg has 1 F at 1.86 Å, 3 N at 1.99 to 2.02 Å and 2 Ga at 2.70 Å, and lies 0.78 Å from a site of Ga, which in the perfect crystal has 4 neighbours at a mean 1.95 Å. One F lies between the sites, with 1 N at 1.45 Å and 1 Mg at 1.86 Å. One N has 1 F at 1.45 Å and 3 Ga at 1.97 to 2.01 Å, and lies 0.49 Å from a site of N, which in the perfect crystal has 4 neighbours at a mean 1.95 Å.", "nearest_atoms_Å": ["F 0.22 -0.13 0.14", "Mg -0.11 0.06 -1.68", "N -0.11 0.07 1.54", "Ga -1.80 -0.91 1.78", "Ga -0.12 2.02 1.78", "N -0.12 2.06 -1.64", "N -1.84 -0.93 -1.64", "Ga 1.61 -0.93 1.86", "N 1.64 -0.95 -1.70", "Ga -0.11 2.01 -3.56", "Ga -1.79 -0.91 -3.56"]}, "Bader_charges_and_volumes_in_HSE06": "Mg +1.70 e and 4.5 Å³; F -0.55 e and 10.2 Å³; N -0.82 e and 10.9 Å³; the perfect host's Ga +1.69 e and 9.1 Å³; the perfect host's N -1.69 e and 13.7 Å³", "elastic_dipole_eV": {"HSE06": [13.0, 12.2, 21.3, -0.4, 0.6, -0.7], "DD-r²SCAN": [13.4, 12.6, 21.7, -0.3, 0.6, -0.7], "r²SCAN": [13.2, 12.2, 20.4, -0.4, 0.7, -0.8]}, "relaxation_volume_Å3": {"HSE06": 12.5, "DD-r²SCAN": 12.2, "r²SCAN": 12.5}, "slopes_of_the_formation_energy": {"meV_per_%_of_biaxial_strain": {"(0 0 1)": {"HSE06": -150, "DD-r²SCAN": -155, "r²SCAN": -158}}, "meV_per_%_of_strain_under_uniaxial_stress": {"[1 0 0], [0 1 0]": {"HSE06": -56, "DD-r²SCAN": -58, "r²SCAN": -60}, "[1 1 0]": {"HSE06": -41, "DD-r²SCAN": -41, "r²SCAN": -41}}}}, {"charge": -1, "net_spin_μB": 1, "structure_in_HSE06": {"point_group_within_0.04_Å": "m", "in_words": "One Mg has 1 F at 1.85 Å and 3 N at 2.01 to 2.04 Å, and lies 0.39 Å from a site of Ga, which in the perfect crystal has 4 neighbours at a mean 1.95 Å. One F lies between the sites, with 1 Mg at 1.85 Å and 1 N at 2.17 Å. The host's other largest moves are N by 0.53 Å. The largest moments, in μB, are 0.70 on N.", "nearest_atoms_Å": ["Mg -0.58 -0.33 -0.64", "F 0.58 0.33 0.64", "N -2.30 -1.33 -0.91", "N -0.69 1.67 -1.04", "N 1.10 -1.43 -1.04", "N -0.71 -0.41 2.23"]}, "Bader_charges_and_volumes_in_HSE06": "Mg +1.70 e and 5.0 Å³; F -0.87 e and 9.5 Å³", "elastic_dipole_eV": {"HSE06": [13.0, 13.9, 19.3, 0.8, 1.4, -0.9], "DD-r²SCAN": [13.3, 14.4, 19.7, 0.9, 1.5, -0.9], "r²SCAN": [12.6, 13.6, 18.5, 0.9, 1.6, -0.9]}, "relaxation_volume_Å3": {"HSE06": 12.4, "DD-r²SCAN": 12.1, "r²SCAN": 12.1}, "relaxation_volume_with_the_Fermi_level_at_the_conduction_band_Å3": {"HSE06": 6.2, "DD-r²SCAN": 6.1, "r²SCAN": 6.4}, "slopes_of_the_formation_energy": {"meV_per_%_of_biaxial_strain": {"(0 0 1)": {"HSE06": -176, "DD-r²SCAN": -181, "r²SCAN": -174}}, "meV_per_%_of_strain_under_uniaxial_stress": {"[1 0 0], [1 1 0]": {"HSE06": -53, "DD-r²SCAN": -54, "r²SCAN": -52}, "[0 1 0]": {"HSE06": -73, "DD-r²SCAN": -74, "r²SCAN": -72}}}}, {"charge": -2, "net_spin_μB": 0, "structure_in_HSE06": {"point_group_within_0.1_Å": "m", "in_words": "One Mg has 1 F at 1.89 Å and 4 N at 2.06 to 2.15 Å, and lies on a site of Ga, which in the perfect crystal has 4 neighbours at a mean 1.95 Å. One F lies between the sites, with 1 Mg at 1.89 Å and 2 Ga at 1.98 Å.", "nearest_atoms_Å": ["Mg -0.75 -0.43 -0.37", "F 0.75 0.43 0.37", "Ga 2.36 -0.46 -0.37", "Ga 0.79 2.27 -0.37", "N -2.44 -1.41 -1.02", "N -0.85 1.55 -1.11", "N 0.92 -1.51 -1.11", "N -0.87 -0.50 1.78"]}, "Bader_charges_and_volumes_in_HSE06": "Mg +1.71 e and 4.9 Å³; F -0.89 e and 8.5 Å³", "elastic_dipole_eV": {"HSE06": [12.8, 13.2, 18.4, -0.3, -0.4, -0.3], "DD-r²SCAN": [13.0, 13.4, 19.0, -0.2, -0.4, -0.3], "r²SCAN": [12.0, 12.4, 18.1, -0.2, -0.4, -0.3]}, "relaxation_volume_Å3": {"HSE06": 11.9, "DD-r²SCAN": 11.6, "r²SCAN": 11.6}, "relaxation_volume_with_the_Fermi_level_at_the_conduction_band_Å3": {"HSE06": -0.5, "DD-r²SCAN": -0.4, "r²SCAN": 0.1}, "slopes_of_the_formation_energy": {"meV_per_%_of_biaxial_strain": {"(0 0 1)": {"HSE06": -172, "DD-r²SCAN": -173, "r²SCAN": -158}}, "meV_per_%_of_strain_under_uniaxial_stress": {"[1 0 0], [1 1 0]": {"HSE06": -56, "DD-r²SCAN": -56, "r²SCAN": -51}, "[0 1 0]": {"HSE06": -64, "DD-r²SCAN": -63, "r²SCAN": -59}}}}], "levels": [{"transition": "(0/-1)", "above_the_valence_band_eV": {"HSE06": 1.28, "DD-r²SCAN": 1.25, "r²SCAN": 0.51}, "growth_of_its_distance_from_the_valence_band_meV_per_GPa": {"HSE06": -1, "DD-r²SCAN": 0, "r²SCAN": -2}, "growth_of_its_distance_from_the_conduction_band_meV_per_GPa": {"HSE06": 39, "DD-r²SCAN": 38, "r²SCAN": 38}}, {"transition": "(-1/-2)", "above_the_valence_band_eV": {"HSE06": 1.39, "DD-r²SCAN": 1.65, "r²SCAN": 0.87}, "growth_of_its_distance_from_the_valence_band_meV_per_GPa": {"HSE06": -3, "DD-r²SCAN": -3, "r²SCAN": -4}, "growth_of_its_distance_from_the_conduction_band_meV_per_GPa": {"HSE06": 42, "DD-r²SCAN": 41, "r²SCAN": 39}}], "agreement_of_the_methods": "Each of the defect's volumes and slopes has 3 methods. Of the 15 that aren't close to zero, they agree on every sign, and their range is a median 4% of the largest size. They agree on the order of the charges' volumes.", "series_in_HSE06": {"hydrostatic_pressure": {"volume_change_%": [-1.5, 0.0, 1.5], "pressure_GPa": [3.09, 0.0, -2.88], "band_gap_eV": [3.341, 3.225, 3.11], "charge_0": {"change_in_formation_energy_meV": [235, 0, -231], "mean_distance_from_Mg_to_its_1_nearest_F_Å": [1.858, 1.864, 1.869], "mean_distance_from_F_to_its_1_nearest_N_Å": [1.448, 1.451, 1.454]}, "charge_-1": {"change_in_formation_energy_meV": [233, 0, -229], "mean_distance_from_Mg_to_its_1_nearest_F_Å": [1.842, 1.846, 1.85], "mean_distance_from_F_to_its_1_nearest_Mg_Å": [1.842, 1.846, 1.85]}, "charge_-2": {"change_in_formation_energy_meV": [223, 0, -220], "mean_distance_from_Mg_to_its_1_nearest_F_Å": [1.881, 1.885, 1.89], "mean_distance_from_F_to_its_1_nearest_Mg_Å": [1.881, 1.885, 1.89]}, "(0/-1)_above_the_valence_band_eV": [1.273, 1.275, 1.277], "(-1/-2)_above_the_valence_band_eV": [1.385, 1.395, 1.404]}, "biaxial_strain_on_(0 0 1)": {"strain_%": [-2.0, -1.0, 0.0, 1.0, 2.0], "stress_GPa": [-9.77, -4.71, 0.0, 4.37, 8.4], "volume_change_per_unit_strain": 1.52, "band_gap_eV": [3.321, 3.282, 3.225, 3.094, 2.944], "rise_of_the_valence_top_beyond_its_mean_slope_meV": [15, 4, 0, 62, 137], "charge_0": {"change_in_formation_energy_meV": [287, 147, 0, -153, -311], "mean_distance_from_Mg_to_its_1_nearest_F_Å": [1.855, 1.859, 1.864, 1.868, 1.872], "mean_distance_from_F_to_its_1_nearest_N_Å": [1.442, 1.446, 1.451, 1.456, 1.462]}, "charge_-1": {"change_in_formation_energy_meV": [331, 171, 0, -239, -493], "mean_distance_from_Mg_to_its_1_nearest_F_Å": [1.824, 1.835, 1.846, 1.857, 1.868], "mean_distance_from_F_to_its_1_nearest_Mg_Å": [1.824, 1.835, 1.846, 1.857, 1.868]}, "charge_-2": {"change_in_formation_energy_meV": [310, 163, 0, -296, -620], "mean_distance_from_Mg_to_its_1_nearest_F_Å": [1.865, 1.875, 1.885, 1.894, 1.904], "mean_distance_from_F_to_its_1_nearest_Mg_Å": [1.865, 1.875, 1.885, 1.894, 1.904]}, "(0/-1)_above_the_valence_band_eV": [1.319, 1.299, 1.275, 1.189, 1.093], "(-1/-2)_above_the_valence_band_eV": [1.374, 1.387, 1.395, 1.338, 1.268]}, "uniaxial_stress_along_[1 0 0]_unless_another_is_named": {"strain_%": [-1.0, 0.0, 1.0], "stress_GPa": [-3.15, 0.0, 3.02], "volume_change_per_unit_strain": 0.52, "band_gap_eV": [3.206, 3.225, 3.166], "rise_of_the_valence_top_beyond_its_mean_slope_meV": [39, 0, 36], "charge_0": {"direction": ["[1 1 0]", null, "[1 0 0]"], "change_in_formation_energy_meV": [38, 0, -60], "mean_distance_from_Mg_to_its_1_nearest_F_Å": [1.864, 1.864, 1.866], "mean_distance_from_F_to_its_1_nearest_N_Å": [1.451, 1.451, 1.453]}, "charge_-1": {"direction": ["[1 0 0]", null, "[0 1 0]"], "change_in_formation_energy_meV": [13, 0, -110], "mean_distance_from_Mg_to_its_1_nearest_F_Å": [1.841, 1.846, 1.847], "mean_distance_from_F_to_its_1_nearest_Mg_Å": [1.841, 1.846, 1.847]}, "charge_-2": {"direction": ["[1 0 0]", null, "[0 1 0]"], "change_in_formation_energy_meV": [-22, 0, -135], "mean_distance_from_Mg_to_its_1_nearest_F_Å": [1.88, 1.885, 1.885], "mean_distance_from_F_to_its_1_nearest_Mg_Å": [1.88, 1.885, 1.885]}, "(0/-1)_above_the_valence_band_eV": [1.25, 1.275, 1.224], "(-1/-2)_above_the_valence_band_eV": [1.36, 1.395, 1.37]}}, "run_times": ["HSE06 relaxation and search for lower states of the perfect supercell, in the DFT code (300 atoms): 44 s on one H100.", "HSE06 relaxation and search for lower states, in the DFT code, 3 runs (301 atoms): 48 to 53 s each on one H100.", "HSE06 relaxations and searches for lower states under strain of the perfect supercell, in the DFT code, 5 runs (300 atoms): 83 to 145 s each on one H200.", "HSE06 relaxations and searches for lower states under strain, in the DFT code, 3 runs (301 atoms): 325 to 375 s each on one H100.", "DD-r²SCAN relaxation and search for lower states of the perfect supercell, in the DFT code (300 atoms): 58 s on one H200.", "DD-r²SCAN relaxation and search for lower states, in the DFT code, 3 runs (301 atoms): 69 to 88 s each on one H100.", "r²SCAN relaxation and search for lower states of the perfect supercell, in the DFT code (300 atoms): 103 s on 32 vCPUs (AMD EPYC).", "r²SCAN relaxation and search for lower states, in the DFT code, 3 runs (301 atoms): 207 to 379 s each on 32 vCPUs (AMD EPYC, Intel Xeon)."]}